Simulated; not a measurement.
{"series": "Solutes and the host's own atoms diffusing along the Σ5 (210)[001] symmetric tilt boundary of Al (fcc)", "what_changes": "the moving element", "about": "These values are gathered from the members' own records, and the series may have further members that aren't given here. A pair of members is compared in the methods that have both. The methods disagree on it if two put it in opposite orders, each by more than any stated margin, and it's otherwise too close to tell if one is within that margin. Signs are counted likewise. A percentage is null where the mean size is within the margin. Agreement between methods doesn't show that they're right.", "quantities": [{"quantity": "activation energy in the easiest direction, in eV", "methods_and_checks": [{"for": ["H", "B", "N", "O", "F", "Mg", "Al's own atoms", "Si", "P", "S", "Ti", "Ni", "Cu", "Zn", "Ga", "Ge", "Zr", "Ru"], "about": "r²SCAN forms and saddles in the DFT code, from a learned potential's search, with the other methods as single points on those structures, scaled to their own lattices. They're at 0 K, with one defect in a small periodic cell. Each activation energy counts from the lowest state in its own cell, so a boundary that binds the mover can have a higher one than the crystal and still carry more. H, B, C, N and O were made to travel only as interstitials. This sort missed its lab check, of activation energies in metals. Differences between guests in one metal were off by 0.41 eV, or 148% of their measured size. Differences between metals' self-diffusion were off by 0.50 eV, or 54% of their measured size. Most guests' measurements are of the triple product, which includes segregation, and were compared with the route's top over the guest in the perfect crystal. The median of three of our higher-energy boundaries stood for a polycrystal. Each was taken in its easiest direction, though a real polycrystal needs the harder ones too."}, {"for": ["Fe"], "about": "r²SCAN forms and saddles in the DFT code, from a learned potential's search, with the other methods as single points on those structures, scaled to their own lattices. They're at 0 K, with one defect in a small periodic cell. Each activation energy counts from the lowest state in its own cell, so a boundary that binds the mover can have a higher one than the crystal and still carry more. H, B, C, N and O were made to travel only as interstitials. This sort missed its lab check, of activation energies in metals. Differences between guests in one metal were off by 0.41 eV, or 148% of their measured size. Differences between metals' self-diffusion were off by 0.50 eV, or 54% of their measured size. Most guests' measurements are of the triple product, which includes segregation, and were compared with the route's top over the guest in the perfect crystal. The median of three of our higher-energy boundaries stood for a polycrystal. Each was taken in its easiest direction, though a real polycrystal needs the harder ones too."}], "members": [{"member": "H", "r²SCAN": 0.26, "PBEsol": 0.26, "RPBE": 0.23}, {"member": "B", "r²SCAN": 0.54, "PBEsol": 0.35, "RPBE": 0.36}, {"member": "N", "r²SCAN": 0.7, "PBEsol": 0.57, "RPBE": 0.59}, {"member": "O", "r²SCAN": 0.77, "PBEsol": 0.65, "RPBE": 0.63}, {"member": "F", "r²SCAN": 0.44, "PBEsol": 0.3, "RPBE": 0.31}, {"member": "Mg", "r²SCAN": 1.16, "PBEsol": 1.02, "RPBE": 0.96}, {"member": "Al's own atoms", "r²SCAN": 0.7, "PBEsol": 0.51, "RPBE": 0.49}, {"member": "Si", "r²SCAN": 0.62, "PBEsol": 0.5, "RPBE": 0.46}, {"member": "P", "r²SCAN": 0.23, "PBEsol": 0.29, "RPBE": 0.2}, {"member": "S", "r²SCAN": 0.62, "PBEsol": 0.25, "RPBE": 0.42}, {"member": "Ti", "note": "For Ti in place of Al, with one Al vacancy, at the boundary: its highest hop along [001] moves 4 atoms at once, by 7.1 Å in all, in a cell only 8.9 Å wide, so its barrier may depend on that width.", "r²SCAN": 1.52, "PBEsol": 1.3, "RPBE": 1.23}, {"member": "Fe", "note": "For Fe in place of Al, with one Al vacancy, at the boundary: the host can rebuild around it into a structure that is 0.12 eV lower in r²SCAN, at the relaxations' settings. That was set aside, so its forms here are only metastable, and a route through rebuilt ones might have a lower top. For Fe as an interstitial, or on a site beside an interstitial Al atom, at the boundary: at its highest point along [001] the two sides have sheared by 0.4 Å, which one defect couldn't do to a wide boundary, so that barrier may depend on the cell's width.", "r²SCAN": 1.4, "PBEsol": 1.41, "RPBE": 1.26}, {"member": "Ni", "r²SCAN": 1.21, "PBEsol": 1.07, "RPBE": 0.95}, {"member": "Cu", "note": "For Cu in place of Al, with one Al vacancy, at the boundary: in its lowest form the two sides have sheared by 0.4 Å, which one defect couldn't do to a wide boundary, so its energy depends on the cell's coverage.", "r²SCAN": 0.88, "PBEsol": 0.77, "RPBE": 0.65}, {"member": "Zn", "r²SCAN": 0.65, "PBEsol": 0.46, "RPBE": 0.46}, {"member": "Ga", "r²SCAN": 0.74, "PBEsol": 0.54, "RPBE": 0.54}, {"member": "Ge", "r²SCAN": 0.7, "PBEsol": 0.53, "RPBE": 0.49}, {"member": "Zr", "note": "For Zr in place of Al, with one Al vacancy, at the boundary: in this narrow cell it can travel through its periodic image, by a closed row of displaced atoms or by leaving a part of itself behind, which is no lone defect's route. Such forms, and the hops whose proposed paths do so, were set aside. ", "r²SCAN": 1.57, "PBEsol": 1.29, "RPBE": 1.27}, {"member": "Ru", "note": "For Ru as an interstitial, or on a site beside an interstitial Al atom, at the boundary: at its highest point along [001] the two sides have sheared by 0.5 Å, which one defect couldn't do to a wide boundary, so that barrier may depend on the cell's width.", "r²SCAN": 1.28, "PBEsol": 1.11, "RPBE": 1.03}], "agreement": {"margin": 0.05, "PBEsol against r²SCAN": {"on_each_member's_sign": {"agree": 19, "disagree": 0}, "on_each_pair's_order": {"agree": 142, "disagree": 3, "too_close_to_tell": 26}, "mean_difference": -0.148, "mean_absolute_difference_as_percent_of_the_mean_size": 18.4, "mean_absolute_difference_in_changes_between_members_as_percent_of_their_mean_size": 23.3}, "RPBE against r²SCAN": {"on_each_member's_sign": {"agree": 19, "disagree": 0}, "on_each_pair's_order": {"agree": 148, "disagree": 0, "too_close_to_tell": 23}, "mean_difference": -0.182, "mean_absolute_difference_as_percent_of_the_mean_size": 21.6, "mean_absolute_difference_in_changes_between_members_as_percent_of_their_mean_size": 18.4}}}, {"quantity": "segregation energy of the lowest state, in eV (negative where it's bound)", "methods_and_checks": [{"for": ["H", "B", "N", "O", "F", "Mg", "Si", "P", "S", "Ni", "Cu", "Zn", "Ga", "Ge", "Ru"], "about": "r²SCAN forms and saddles in the DFT code, from a learned potential's search, with the other methods as single points on those structures, scaled to their own lattices. They're at 0 K, with one defect in a small periodic cell. Each activation energy counts from the lowest state in its own cell, so a boundary that binds the mover can have a higher one than the crystal and still carry more. H, B, C, N and O were made to travel only as interstitials. This sort missed its lab check, of activation energies in metals. Differences between guests in one metal were off by 0.41 eV, or 148% of their measured size. Differences between metals' self-diffusion were off by 0.50 eV, or 54% of their measured size. Most guests' measurements are of the triple product, which includes segregation, and were compared with the route's top over the guest in the perfect crystal. The median of three of our higher-energy boundaries stood for a polycrystal. Each was taken in its easiest direction, though a real polycrystal needs the harder ones too."}, {"for": ["Ti", "Zr"], "about": "r²SCAN forms and saddles in the DFT code, from a learned potential's search, with the other methods as single points on those structures, scaled to their own lattices. They're at 0 K, with one defect in a small periodic cell. Each activation energy counts from the lowest state in its own cell, so a boundary that binds the mover can have a higher one than the crystal and still carry more. H, B, C, N and O were made to travel only as interstitials. This sort missed its lab check, of activation energies in metals. Differences between guests in one metal were off by 0.41 eV, or 148% of their measured size. Differences between metals' self-diffusion were off by 0.50 eV, or 54% of their measured size. Most guests' measurements are of the triple product, which includes segregation, and were compared with the route's top over the guest in the perfect crystal. The median of three of our higher-energy boundaries stood for a polycrystal. Each was taken in its easiest direction, though a real polycrystal needs the harder ones too. The perfect crystal's energy, from which a segregation energy counts, is corrected to a cell of 256 sites, by r²SCAN's change there, in every method. Ti in Al still feels its images in these cells. "}, {"for": ["Fe"], "about": "r²SCAN forms and saddles in the DFT code, from a learned potential's search, with the other methods as single points on those structures, scaled to their own lattices. They're at 0 K, with one defect in a small periodic cell. Each activation energy counts from the lowest state in its own cell, so a boundary that binds the mover can have a higher one than the crystal and still carry more. H, B, C, N and O were made to travel only as interstitials. This sort missed its lab check, of activation energies in metals. Differences between guests in one metal were off by 0.41 eV, or 148% of their measured size. Differences between metals' self-diffusion were off by 0.50 eV, or 54% of their measured size. Most guests' measurements are of the triple product, which includes segregation, and were compared with the route's top over the guest in the perfect crystal. The median of three of our higher-energy boundaries stood for a polycrystal. Each was taken in its easiest direction, though a real polycrystal needs the harder ones too."}], "members": [{"member": "H", "r²SCAN": -0.35, "PBEsol": -0.3, "RPBE": -0.28}, {"member": "B", "r²SCAN": -1.06, "PBEsol": -0.78, "RPBE": -0.75}, {"member": "N", "r²SCAN": -0.39, "PBEsol": -0.23, "RPBE": -0.23}, {"member": "O", "r²SCAN": -0.22, "PBEsol": -0.11, "RPBE": -0.13}, {"member": "F", "r²SCAN": -0.78, "PBEsol": -0.65, "RPBE": -0.63}, {"member": "Mg", "r²SCAN": -0.42, "PBEsol": -0.34, "RPBE": -0.35}, {"member": "Si", "r²SCAN": -0.34, "PBEsol": -0.3, "RPBE": -0.29}, {"member": "P", "r²SCAN": -0.74, "PBEsol": -0.65, "RPBE": -0.62}, {"member": "S", "r²SCAN": -1.31, "PBEsol": -0.88, "RPBE": -0.95}, {"member": "Ti", "note": "For Ti in place of Al, with one Al vacancy, at the boundary: its highest hop along [001] moves 4 atoms at once, by 7.1 Å in all, in a cell only 8.9 Å wide, so its barrier may depend on that width.", "r²SCAN": -0.19, "PBEsol": -0.12, "RPBE": -0.11}, {"member": "Fe", "note": "For Fe in place of Al, with one Al vacancy, at the boundary: the host can rebuild around it into a structure that is 0.12 eV lower in r²SCAN, at the relaxations' settings. That was set aside, so its forms here are only metastable, and a route through rebuilt ones might have a lower top. For Fe as an interstitial, or on a site beside an interstitial Al atom, at the boundary: at its highest point along [001] the two sides have sheared by 0.4 Å, which one defect couldn't do to a wide boundary, so that barrier may depend on the cell's width.", "r²SCAN": -0.72, "PBEsol": -1.03, "RPBE": -0.83}, {"member": "Ni", "r²SCAN": -0.97, "PBEsol": -0.99, "RPBE": -0.84}, {"member": "Cu", "note": "For Cu in place of Al, with one Al vacancy, at the boundary: in its lowest form the two sides have sheared by 0.4 Å, which one defect couldn't do to a wide boundary, so its energy depends on the cell's coverage.", "r²SCAN": -0.57, "PBEsol": -0.61, "RPBE": -0.47}, {"member": "Zn", "r²SCAN": -0.21, "PBEsol": -0.19, "RPBE": -0.15}, {"member": "Ga", "r²SCAN": -0.28, "PBEsol": -0.21, "RPBE": -0.2}, {"member": "Ge", "r²SCAN": -0.42, "PBEsol": -0.3, "RPBE": -0.29}, {"member": "Zr", "note": "For Zr in place of Al, with one Al vacancy, at the boundary: in this narrow cell it can travel through its periodic image, by a closed row of displaced atoms or by leaving a part of itself behind, which is no lone defect's route. Such forms, and the hops whose proposed paths do so, were set aside. ", "r²SCAN": -0.47, "PBEsol": -0.19, "RPBE": -0.2}, {"member": "Ru", "note": "For Ru as an interstitial, or on a site beside an interstitial Al atom, at the boundary: at its highest point along [001] the two sides have sheared by 0.5 Å, which one defect couldn't do to a wide boundary, so that barrier may depend on the cell's width.", "r²SCAN": -0.58, "PBEsol": -0.6, "RPBE": -0.55}], "agreement": {"margin": 0.05, "PBEsol against r²SCAN": {"on_each_member's_sign": {"agree": 18, "disagree": 0}, "on_each_pair's_order": {"agree": 117, "disagree": 7, "too_close_to_tell": 29}, "mean_difference": 0.0856, "mean_absolute_difference_as_percent_of_the_mean_size": 23.2, "mean_absolute_difference_in_changes_between_members_as_percent_of_their_mean_size": 46.0}, "RPBE against r²SCAN": {"on_each_member's_sign": {"agree": 18, "disagree": 0}, "on_each_pair's_order": {"agree": 126, "disagree": 5, "too_close_to_tell": 22}, "mean_difference": 0.119, "mean_absolute_difference_as_percent_of_the_mean_size": 23.7, "mean_absolute_difference_in_changes_between_members_as_percent_of_their_mean_size": 32.3}}}, {"quantity": "activation energy in the easiest direction less the perfect crystal's, in eV", "methods_and_checks": [{"for": ["H", "B", "N", "O", "F", "Mg", "Al's own atoms", "Si", "P", "S", "Ti", "Ni", "Cu", "Zn", "Ga", "Ge", "Zr", "Ru"], "about": "r²SCAN forms and saddles in the DFT code, from a learned potential's search, with the other methods as single points on those structures, scaled to their own lattices. They're at 0 K, with one defect in a small periodic cell. Each activation energy counts from the lowest state in its own cell, so a boundary that binds the mover can have a higher one than the crystal and still carry more. H, B, C, N and O were made to travel only as interstitials. This sort missed its lab check, of activation energies in metals. Differences between guests in one metal were off by 0.41 eV, or 148% of their measured size. Differences between metals' self-diffusion were off by 0.50 eV, or 54% of their measured size. Most guests' measurements are of the triple product, which includes segregation, and were compared with the route's top over the guest in the perfect crystal. The median of three of our higher-energy boundaries stood for a polycrystal. Each was taken in its easiest direction, though a real polycrystal needs the harder ones too."}, {"for": ["Fe"], "about": "r²SCAN forms and saddles in the DFT code, from a learned potential's search, with the other methods as single points on those structures, scaled to their own lattices. They're at 0 K, with one defect in a small periodic cell. Each activation energy counts from the lowest state in its own cell, so a boundary that binds the mover can have a higher one than the crystal and still carry more. H, B, C, N and O were made to travel only as interstitials. This sort missed its lab check, of activation energies in metals. Differences between guests in one metal were off by 0.41 eV, or 148% of their measured size. Differences between metals' self-diffusion were off by 0.50 eV, or 54% of their measured size. Most guests' measurements are of the triple product, which includes segregation, and were compared with the route's top over the guest in the perfect crystal. The median of three of our higher-energy boundaries stood for a polycrystal. Each was taken in its easiest direction, though a real polycrystal needs the harder ones too."}], "members": [{"member": "H", "r²SCAN": 0.05, "PBEsol": 0.09, "RPBE": 0.05}, {"member": "B", "r²SCAN": -0.47, "PBEsol": -0.54, "RPBE": -0.48}, {"member": "N", "r²SCAN": -0.36, "PBEsol": -0.33, "RPBE": -0.33}, {"member": "O", "r²SCAN": -0.47, "PBEsol": -0.39, "RPBE": -0.38}, {"member": "F", "r²SCAN": -0.42, "PBEsol": -0.33, "RPBE": -0.4}, {"member": "Mg", "r²SCAN": -0.28, "PBEsol": -0.31, "RPBE": -0.22}, {"member": "Al's own atoms", "r²SCAN": -0.81, "PBEsol": -0.88, "RPBE": -0.76}, {"member": "Si", "r²SCAN": -0.73, "PBEsol": -0.78, "RPBE": -0.66}, {"member": "P", "r²SCAN": -1.0, "PBEsol": -0.86, "RPBE": -0.81}, {"member": "S", "r²SCAN": -0.29, "PBEsol": -0.69, "RPBE": -0.33}, {"member": "Ti", "note": "For Ti in place of Al, with one Al vacancy, at the boundary: its highest hop along [001] moves 4 atoms at once, by 7.1 Å in all, in a cell only 8.9 Å wide, so its barrier may depend on that width.", "r²SCAN": -0.8, "PBEsol": -0.97, "RPBE": -0.83}, {"member": "Fe", "note": "For Fe in place of Al, with one Al vacancy, at the boundary: the host can rebuild around it into a structure that is 0.12 eV lower in r²SCAN, at the relaxations' settings. That was set aside, so its forms here are only metastable, and a route through rebuilt ones might have a lower top. For Fe as an interstitial, or on a site beside an interstitial Al atom, at the boundary: at its highest point along [001] the two sides have sheared by 0.4 Å, which one defect couldn't do to a wide boundary, so that barrier may depend on the cell's width.", "r²SCAN": -0.65, "PBEsol": -0.83, "RPBE": -0.64}, {"member": "Ni", "r²SCAN": -0.54, "PBEsol": -0.56, "RPBE": -0.49}, {"member": "Cu", "note": "For Cu in place of Al, with one Al vacancy, at the boundary: in its lowest form the two sides have sheared by 0.4 Å, which one defect couldn't do to a wide boundary, so its energy depends on the cell's coverage.", "r²SCAN": -0.5, "PBEsol": -0.57, "RPBE": -0.49}, {"member": "Zn", "r²SCAN": -0.76, "PBEsol": -0.83, "RPBE": -0.71}, {"member": "Ga", "r²SCAN": -0.67, "PBEsol": -0.78, "RPBE": -0.63}, {"member": "Ge", "r²SCAN": -0.67, "PBEsol": -0.76, "RPBE": -0.65}, {"member": "Zr", "note": "For Zr in place of Al, with one Al vacancy, at the boundary: in this narrow cell it can travel through its periodic image, by a closed row of displaced atoms or by leaving a part of itself behind, which is no lone defect's route. Such forms, and the hops whose proposed paths do so, were set aside. ", "r²SCAN": -0.34, "PBEsol": -0.66, "RPBE": -0.5}, {"member": "Ru", "note": "For Ru as an interstitial, or on a site beside an interstitial Al atom, at the boundary: at its highest point along [001] the two sides have sheared by 0.5 Å, which one defect couldn't do to a wide boundary, so that barrier may depend on the cell's width.", "r²SCAN": -1.56, "PBEsol": -1.55, "RPBE": -1.36}], "agreement": {"margin": 0.05, "PBEsol against r²SCAN": {"on_each_member's_sign": {"agree": 18, "disagree": 0, "too_close_to_tell": 1}, "on_each_pair's_order": {"agree": 130, "disagree": 12, "too_close_to_tell": 29}, "mean_difference": -0.0663, "mean_absolute_difference_as_percent_of_the_mean_size": 17.9, "mean_absolute_difference_in_changes_between_members_as_percent_of_their_mean_size": 40.5}, "RPBE against r²SCAN": {"on_each_member's_sign": {"agree": 18, "disagree": 0, "too_close_to_tell": 1}, "on_each_pair's_order": {"agree": 141, "disagree": 2, "too_close_to_tell": 28}, "mean_difference": 0.0342, "mean_absolute_difference_as_percent_of_the_mean_size": 9.9, "mean_absolute_difference_in_changes_between_members_as_percent_of_their_mean_size": 22.7}}}, {"quantity": "activation energy of that mover's dilute flux in the easiest direction less the perfect crystal's, in eV (with the segregation energy counted)", "methods_and_checks": [{"for": ["H", "B", "N", "O", "F", "Mg", "Si", "P", "S", "Ni", "Cu", "Zn", "Ga", "Ge", "Ru"], "about": "r²SCAN forms and saddles in the DFT code, from a learned potential's search, with the other methods as single points on those structures, scaled to their own lattices. They're at 0 K, with one defect in a small periodic cell. Each activation energy counts from the lowest state in its own cell, so a boundary that binds the mover can have a higher one than the crystal and still carry more. H, B, C, N and O were made to travel only as interstitials. This sort missed its lab check, of activation energies in metals. Differences between guests in one metal were off by 0.41 eV, or 148% of their measured size. Differences between metals' self-diffusion were off by 0.50 eV, or 54% of their measured size. Most guests' measurements are of the triple product, which includes segregation, and were compared with the route's top over the guest in the perfect crystal. The median of three of our higher-energy boundaries stood for a polycrystal. Each was taken in its easiest direction, though a real polycrystal needs the harder ones too."}, {"for": ["Ti", "Zr"], "about": "r²SCAN forms and saddles in the DFT code, from a learned potential's search, with the other methods as single points on those structures, scaled to their own lattices. They're at 0 K, with one defect in a small periodic cell. Each activation energy counts from the lowest state in its own cell, so a boundary that binds the mover can have a higher one than the crystal and still carry more. H, B, C, N and O were made to travel only as interstitials. This sort missed its lab check, of activation energies in metals. Differences between guests in one metal were off by 0.41 eV, or 148% of their measured size. Differences between metals' self-diffusion were off by 0.50 eV, or 54% of their measured size. Most guests' measurements are of the triple product, which includes segregation, and were compared with the route's top over the guest in the perfect crystal. The median of three of our higher-energy boundaries stood for a polycrystal. Each was taken in its easiest direction, though a real polycrystal needs the harder ones too. The perfect crystal's energy, from which a segregation energy counts, is corrected to a cell of 256 sites, by r²SCAN's change there, in every method. Ti in Al still feels its images in these cells. "}, {"for": ["Fe"], "about": "r²SCAN forms and saddles in the DFT code, from a learned potential's search, with the other methods as single points on those structures, scaled to their own lattices. They're at 0 K, with one defect in a small periodic cell. Each activation energy counts from the lowest state in its own cell, so a boundary that binds the mover can have a higher one than the crystal and still carry more. H, B, C, N and O were made to travel only as interstitials. This sort missed its lab check, of activation energies in metals. Differences between guests in one metal were off by 0.41 eV, or 148% of their measured size. Differences between metals' self-diffusion were off by 0.50 eV, or 54% of their measured size. Most guests' measurements are of the triple product, which includes segregation, and were compared with the route's top over the guest in the perfect crystal. The median of three of our higher-energy boundaries stood for a polycrystal. Each was taken in its easiest direction, though a real polycrystal needs the harder ones too."}], "members": [{"member": "H", "r²SCAN": -0.29, "PBEsol": -0.21, "RPBE": -0.22}, {"member": "B", "r²SCAN": -1.53, "PBEsol": -1.32, "RPBE": -1.23}, {"member": "N", "r²SCAN": -0.75, "PBEsol": -0.56, "RPBE": -0.56}, {"member": "O", "r²SCAN": -0.69, "PBEsol": -0.5, "RPBE": -0.51}, {"member": "F", "r²SCAN": -1.2, "PBEsol": -0.98, "RPBE": -1.03}, {"member": "Mg", "r²SCAN": -0.7, "PBEsol": -0.65, "RPBE": -0.56}, {"member": "Si", "r²SCAN": -1.07, "PBEsol": -1.08, "RPBE": -0.94}, {"member": "P", "r²SCAN": -1.74, "PBEsol": -1.52, "RPBE": -1.44}, {"member": "S", "r²SCAN": -1.6, "PBEsol": -1.57, "RPBE": -1.28}, {"member": "Ti", "note": "For Ti in place of Al, with one Al vacancy, at the boundary: its highest hop along [001] moves 4 atoms at once, by 7.1 Å in all, in a cell only 8.9 Å wide, so its barrier may depend on that width.", "r²SCAN": -0.99, "PBEsol": -1.09, "RPBE": -0.94}, {"member": "Fe", "note": "For Fe in place of Al, with one Al vacancy, at the boundary: the host can rebuild around it into a structure that is 0.12 eV lower in r²SCAN, at the relaxations' settings. That was set aside, so its forms here are only metastable, and a route through rebuilt ones might have a lower top. For Fe as an interstitial, or on a site beside an interstitial Al atom, at the boundary: at its highest point along [001] the two sides have sheared by 0.4 Å, which one defect couldn't do to a wide boundary, so that barrier may depend on the cell's width.", "r²SCAN": -1.37, "PBEsol": -1.87, "RPBE": -1.47}, {"member": "Ni", "r²SCAN": -1.51, "PBEsol": -1.55, "RPBE": -1.33}, {"member": "Cu", "note": "For Cu in place of Al, with one Al vacancy, at the boundary: in its lowest form the two sides have sheared by 0.4 Å, which one defect couldn't do to a wide boundary, so its energy depends on the cell's coverage.", "r²SCAN": -1.07, "PBEsol": -1.18, "RPBE": -0.96}, {"member": "Zn", "r²SCAN": -0.97, "PBEsol": -1.01, "RPBE": -0.86}, {"member": "Ga", "r²SCAN": -0.95, "PBEsol": -0.99, "RPBE": -0.82}, {"member": "Ge", "r²SCAN": -1.08, "PBEsol": -1.06, "RPBE": -0.94}, {"member": "Zr", "note": "For Zr in place of Al, with one Al vacancy, at the boundary: in this narrow cell it can travel through its periodic image, by a closed row of displaced atoms or by leaving a part of itself behind, which is no lone defect's route. Such forms, and the hops whose proposed paths do so, were set aside. ", "r²SCAN": -0.81, "PBEsol": -0.85, "RPBE": -0.7}, {"member": "Ru", "note": "For Ru as an interstitial, or on a site beside an interstitial Al atom, at the boundary: at its highest point along [001] the two sides have sheared by 0.5 Å, which one defect couldn't do to a wide boundary, so that barrier may depend on the cell's width.", "r²SCAN": -2.13, "PBEsol": -2.16, "RPBE": -1.9}], "agreement": {"margin": 0.05, "PBEsol against r²SCAN": {"on_each_member's_sign": {"agree": 18, "disagree": 0}, "on_each_pair's_order": {"agree": 128, "disagree": 8, "too_close_to_tell": 17}, "mean_difference": 0.0167, "mean_absolute_difference_as_percent_of_the_mean_size": 10.4, "mean_absolute_difference_in_changes_between_members_as_percent_of_their_mean_size": 35.0}, "RPBE against r²SCAN": {"on_each_member's_sign": {"agree": 18, "disagree": 0}, "on_each_pair's_order": {"agree": 134, "disagree": 3, "too_close_to_tell": 16}, "mean_difference": 0.153, "mean_absolute_difference_as_percent_of_the_mean_size": 14.5, "mean_absolute_difference_in_changes_between_members_as_percent_of_their_mean_size": 21.5}}}]}